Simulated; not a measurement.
{"formula": "Fr2NaCaF6", "space_group": "Fm-3m", "property": "band gap", "method": {"name": "HSE06, without phonons or spin–orbit coupling", "program": "dft", "known_error": "In our tests HSE06 and r²SCAN disagreed on which magnets are half-metals, as on Co₂MnSi and Co₂FeSi, and we have no test of one spin's gap against measurement."}, "notes": ["HSE06 exaggerates a metal's splitting of the spins, and can make a half-metal of one that really has no such gap, or no moments.", "The calculation keeps the crystal's symmetry, so it could miss a gap that needs orbitals or charges to order, or atoms to pair.", "The remaining notes are on the crystal's structure and ground state.", "Nearly all the compounds of Fr from which the hull is built are copies of like elements' compounds, so a missing competing phase is likelier than usual.", "Without a U, r²SCAN can turn an insulating oxide or halide with moments into a metal.", "r²SCAN can give a metal moments that are too large, or that the real one lacks, and can choose the wrong order."], "caution": "The crystal's structure or ground state is in some doubt; see the notes after the results.", "values": {"band_gap_eV": 0.0, "gap_of_one_spin_eV": 8.98, "sizes_of_the_largest_moments_within_atomic_spheres_μB": {"F": 0.15}}, "structure": {"cell": {"a": 9.076}, "sites": [["Fr", "8c", 0.25, 0.25, 0.25], ["Na", "4a", 0, 0, 0], ["Ca", "4b", 0.5, 0.5, 0.5], ["F", "24e", 0.2529, 0, 0]], "relaxed_in": "r²SCAN", "starting_structure": "a guess, made by putting other elements into another crystal's structure, with its cell estimated from like compounds, by learned potentials and a fit to DFT's volumes"}, "ground_state": {"method": "r²SCAN", "program": "dft", "energy_above_hull_meV_per_atom": 65, "band_gap_eV": 0.0, "band_gap_with_spin_orbit_eV": 0.0, "magnetic_order": "ferromagnetic", "kind_of_order_is_decided_in_this_method": false}, "notes_on_the_results": {"notes": ["It is a half-metal in HSE06: the majority spin has a gap of 8.98 eV, with the Fermi level about 0.5 eV above the gap's lower edge.", "In r²SCAN it is a half-metal too.", "The remaining notes are on the crystal's structure and ground state.", "The magnetic order is undecided, since a rougher run with opposed spins, which are slight within the atomic spheres, ended near or below parallel spins and wasn't followed up.", "Spin–orbit coupling takes the ground state's largest spin moment from 0.15 to 0.10 μB."]}, "run_times": {"this_property": ["HSE06 single point with band energies (10 atoms, 5×5×5 k-mesh, bands at 8 k-points, spin-polarised): 50 s on 32 vCPUs (Intel Xeon)."]}}